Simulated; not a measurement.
{"formula": "Sr3SiO", "space_group": "Imma", "property": "Seebeck coefficient against doping and temperature", "of": {"carriers": "holes"}, "method": {"name": "Boltzmann equation at a constant relaxation time, on HSE06's bands with spin–orbit coupling, as our own script fitted them to its levels and r²SCAN's", "program": "The DFT code and BoltzTraP2 26.3.1", "known_error": "In our tests on 16 doped crystals with gaps under 1 eV in r²SCAN, it missed 66 measured coefficients by 20 μV/K in the median, and nine in ten by under 70."}, "notes": ["BoltzTraP2 interpolated the bands from 164 k-points that symmetry leaves distinct, and misses further points near the edges by about 3 meV.", "Each mass is that of one parabolic band with as many holes and the same conductivity or Seebeck coefficient. Those are of the holes alone, and count the undoped crystal's own among them.", "The values without an axis are for grains of all orientations side by side.", "While one sign of carrier conducts, the coefficient depends on how the relaxation time changes with energy, and not on its length. The second set of values has scattering in proportion to the density of states, which in doped crystals missed measurements by more, nearly always falling short, and sometimes had the wrong sign.", "Doping only moves the Fermi level in the static crystal's bands, which is crude at 10²¹ per cm³. Phonon drag and polarons are left out, and whether the crystal can be so doped or so heated isn't calculated.", "The remaining notes are on the crystal's structure and ground state.", "A measured crystal that otherwise matches it is reported with a distortion to a lower symmetry, which the calculated one lacks."], "caution": "Some of these results are doubtful; see the notes after them.", "values": {"net_doping_per_cm3": [1e+18, 1e+19, 1e+20, 1e+21], "seebeck_coefficient_microvolt_per_K": {"300 K": [363, 201, 86, 23], "600 K": [499, 314, 150, 49], "900 K": [224, 370, 201, 74]}, "seebeck_coefficient_with_scattering_by_density_of_states_microvolt_per_K": {"300 K": [238, 89, 39, -12], "600 K": [373, 196, 73, -17], "900 K": [120, 258, 110, -10]}, "seebeck_coefficient_by_axis_microvolt_per_K": {"a": {"300 K": [346, 189, 89, 27], "600 K": [494, 312, 153, 56], "900 K": [194, 371, 205, 83]}, "b": {"300 K": [422, 233, 84, 21], "600 K": [516, 326, 149, 45], "900 K": [259, 375, 199, 70]}, "c": {"300 K": [339, 183, 85, 22], "600 K": [487, 304, 148, 46], "900 K": [217, 364, 198, 70]}}, "conductivity_over_relaxation_time_1e18_per_ohm_m_s": {"300 K": [0.13, 1.2, 10, 55], "600 K": [0.1, 1.0, 9.2, 52], "900 K": [0.2, 0.89, 8.0, 48]}, "conductivity_over_relaxation_time_by_axis_1e18_per_ohm_m_s": {"a": {"300 K": [0.12, 1.1, 8.9, 52], "600 K": [0.096, 0.92, 8.2, 50], "900 K": [0.19, 0.81, 7.3, 46]}, "b": {"300 K": [0.098, 1.1, 11, 59], "600 K": [0.11, 1.1, 10, 56], "900 K": [0.2, 0.96, 8.8, 51]}, "c": {"300 K": [0.15, 1.3, 9.8, 53], "600 K": [0.11, 1.1, 9.1, 51], "900 K": [0.2, 0.89, 7.9, 46]}}, "undoped_seebeck_coefficient_microvolt_per_K": {"300 K": -28, "600 K": 7, "900 K": 15}, "undoped_seebeck_coefficient_with_scattering_by_density_of_states_microvolt_per_K": {"300 K": 183, "600 K": -16, "900 K": -52}, "undoped_seebeck_coefficient_by_axis_microvolt_per_K": {"a": {"300 K": -20, "600 K": -39, "900 K": -23}, "b": {"300 K": -212, "600 K": 43, "900 K": 58}, "c": {"300 K": 119, "600 K": 17, "900 K": 8}}, "undoped_conductivity_over_relaxation_time_1e18_per_ohm_m_s": {"300 K": 1.4e-05, "600 K": 0.014, "900 K": 0.18}, "undoped_conductivity_over_relaxation_time_by_axis_1e18_per_ohm_m_s": {"a": {"300 K": 1.4e-05, "600 K": 0.013, "900 K": 0.17}, "b": {"300 K": 1.3e-05, "600 K": 0.013, "900 K": 0.18}, "c": {"300 K": 1.5e-05, "600 K": 0.014, "900 K": 0.18}}, "undoped_carriers_of_each_sign_per_cm3": {"300 K": 54000000000000.0, "600 K": 6.4e+16, "900 K": 9.9e+17}, "fermi_level_below_the_valence_band_top_eV": {"300 K": [-0.03, 0.04, 0.16, 0.45], "600 K": [-0.14, -0.02, 0.14, 0.43], "900 K": [-0.26, -0.11, 0.09, 0.4]}, "conductivity_mass_in_electron_masses": {"300 K": [0.22, 0.24, 0.28, 0.52], "600 K": [0.27, 0.28, 0.31, 0.54], "900 K": [0.32, 0.32, 0.35, 0.59]}, "seebeck_mass_in_electron_masses": {"300 K": [0.36, 0.45, 0.65, 0.77], "600 K": [0.55, 0.57, 0.66, 0.82], "900 K": [0.64, 0.65, 0.69, 0.85]}, "highest_power_factor_over_relaxation_time_1e10_W_per_m_K2_s": {"300 K": 7.4, "600 K": 21, "900 K": 35}, "doping_at_that_power_factor_per_cm3": {"300 K": 8e+19, "600 K": 1e+20, "900 K": 2e+20}, "seebeck_coefficient_at_that_power_factor_microvolt_per_K": {"300 K": 94, "600 K": 134, "900 K": 147}, "with_a_coefficient_of_at_least_100_microvolt_per_K": {"highest_power_factor_over_relaxation_time_1e10_W_per_m_K2_s": {"300 K": 7.4}, "doping_at_that_power_factor_per_cm3": {"300 K": 7e+19}, "seebeck_coefficient_at_that_power_factor_microvolt_per_K": {"300 K": 101}}, "gap_of_these_bands_eV": 0.58}, "structure": {"cell": {"a": 7.077, "b": 10.032, "c": 7.121}, "sites": [["Sr", "4e", 0, 0.25, 0.0594], ["Sr", "8g", 0.25, 0.5308, 0.25], ["Si", "4e", 0, 0.25, 0.504], ["O", "4a", 0, 0, 0]], "relaxed_in": "r²SCAN+rVV10", "starting_structure": "a guess, made by putting other elements into another crystal's structure, and relaxing or resizing it with learned potentials"}, "ground_state": {"method": "r²SCAN+rVV10", "program": "dft", "energy_above_hull_meV_per_atom": 0, "magnetic_order": "none"}, "notes_on_the_results": {"notes": ["The bands are r²SCAN's, corrected by a fit to HSE06's own levels at 54 k-points. Near the edges the fit misses a point that is left out of it by about 2 meV, on average.", "The bands have a gap of 0.58 eV, against a gap of 0.37 eV in r²SCAN with spin–orbit coupling. HSE06 was made self-consistent on a thin k-mesh, which can widen a narrow gap by about 0.05 eV.", "Within 0.3 eV of their top, the valence bands have maxima at Γ (one valley), at Γ (one valley, 0.05 eV lower) and at Γ (one valley, 0.11 eV lower).", "The undoped crystal's own electrons and holes change the coefficient by 10 μV/K or more up to 10¹⁹ per cm³ at 900 K, and the second set's often at heavier doping and lower temperature too. Those values hang on the gap, and on giving electrons and holes the same relaxation time.", "The undoped values hang on the gap, and the coefficient above all on the assumption that electrons and holes have the same relaxation time. At 300, 600 and 900 K the two sets disagree even in its sign, so the bands alone don't settle it. At 300 and 600 K they hold only for a perfect crystal, since a real one's defects can outnumber so few carriers. At 300 K the coefficient can be tens of μV/K off, since the sums count no state over 18 kT from the Fermi level.", "The highest power factor is sought among the dopings of 10¹⁷ to 10²¹ per cm³ that give the coefficient the carriers' own sign, and leave the Fermi level within 0.5 eV of the gap. At 300 K its coefficient is under 100 μV/K in size, so the carriers' own conduction of heat would leave a poor thermoelectric.", "The remaining notes are on the crystal's structure and ground state.", "In r²SCAN+rVV10, a gap as narrow as this crystal's is often half the real one, or less."]}, "run_times": {"this_property": ["r²SCAN single point, 2 runs (10 atoms): 7 s (48 k-points) and 9 s (144 k-points) on 4 vCPUs (AMD EPYC).", "r²SCAN single point with band energies (10 atoms, 108 k-points, bands at 98 k-points): 9 s on 16 vCPUs (AMD EPYC).", "r²SCAN single point with band energies, 2 runs (10 atoms, 108 k-points, bands at 5 k-points): 9 to 10 s each on 4 vCPUs (AMD EPYC).", "r²SCAN+SOC single point with band energies, 7 runs (10 atoms, 4×4×4 k-mesh): from 9 s (bands at 6 k-points) to 21 s (bands at 55 k-points) on 16 vCPUs (AMD EPYC), summing to 99 s.", "Gaussian-process model of a hybrid's correction to the bands, 3 runs: 1 to 2 s each on 4 vCPUs (AMD EPYC), summing to 5 s.", "HSE06+SOC single point with band energies, 2 runs (10 atoms, 16 k-points, light settings): 75 s (bands at 20 k-points) and 1.7 min (bands at 28 k-points) on 16 vCPUs (AMD EPYC).", "BoltzTraP2, band interpolation and Boltzmann transport (10 atoms, 14 bands, 164 irreducible k-points): 12 s on 4 vCPUs (AMD EPYC).", "BoltzTraP2, band interpolation and search for valleys (10 atoms, 14 bands, 164 irreducible k-points): 7 s on 4 vCPUs (AMD EPYC).", "Together these used 80 vCPU-minutes."]}}